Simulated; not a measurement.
{"formula": "FrCeAgTe3", "space_group": "P2_1/m", "property": "magnetic ground state among collinear orders", "method": {"name": "r²SCAN+rVV10", "program": "dft", "known_error": "On compounds of Ce, Yb and the actinides in our tests, it told rightly whether a magnet has a net moment or is an antiferromagnet in 29 of 41, and gave moments to 30 of 43 that have no magnetic order."}, "notes": ["The values leave out spin–orbit coupling.", "Nearly all the compounds of Fr from which the hull is built are copies of like elements' compounds, so a missing competing phase is likelier than usual.", "r²SCAN leaves the 4f electron of trivalent Ce at the Fermi level, which can make an insulator a metal. A partly filled 4f shell has several states in r²SCAN, and a calculation can end in one that is up to 0.1 eV per atom above the lowest.", "The ground state's two gaps alone don't show whether spin–orbit coupling has inverted the bands.", "r²SCAN+rVV10 puts Cu's and Ag's filled d levels too high, so such a compound's gap is typically 0.6 to 1.1 eV too narrow, and can close."], "caution": "Some of these results are doubtful; see the notes after them.", "structure": {"cell": {"a": 10.057, "b": 4.543, "c": 10.906, "beta": 112.1}, "sites": [["Fr", "2e", 0.2268, 0.25, 0.2625], ["Ag", "2e", 0.0796, 0.25, 0.5959], ["Ce", "2e", 0.6881, 0.25, 0.1558], ["Te", "2e", 0.1153, 0.25, 0.8661], ["Te", "2e", 0.5265, 0.25, 0.8494], ["Te", "2e", 0.7746, 0.25, 0.4509]], "relaxed_in": "r²SCAN+rVV10", "starting_structure": "a guess, made by putting other elements into another crystal's structure, with its cell estimated from like compounds, by learned potentials and a fit to DFT's volumes"}, "values": {"magnetic_order": "none", "kind_of_order_is_decided_in_this_method": true, "net_moment_μB_per_formula_unit": 0.0}, "ground_state": {"method": "r²SCAN+rVV10", "program": "dft", "energy_above_hull_meV_per_atom": 38}, "notes_on_the_results": {"notes": ["No lower state came from starting with parallel or opposed spins.", "Its Ce comes out tetravalent, with no moment, which is doubtful in a compound without N, O, F or Cl: in our tests Ce was trivalent in all 30 such compounds that had a gap and a measured structure, though most of their formulas ask for that. So the real crystal, if it exists, may have moments on Ce, and then a narrower gap or none, whatever the method's usual error."]}}